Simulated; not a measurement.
{"title": "N dissolved in Ni₃Si, between its sites and at its vacancies", "series": ["Light impurities in Ni₃Si, at Ni vacancies", "Light impurities in Ni₃Si, at Si vacancies", "Light impurities in Ni₃Si, between the sites", "N in silicides, at vacancies", "N in silicides, between the sites"], "method": "Plane-wave PAW DFT in VASP 6.6.1, in a neutral periodic cell of the ideal crystal, of fixed size, with no spin–orbit coupling. The supercells have no spin, though PBEsol tested the guest's main structures for a moment. The learned potentials PET-MAD-S 1.6 and PET-OMat-S 1.0 proposed structures and shaped the optimiser's steps, and give none of the values. r²SCAN relaxed them with quicker settings: a coarse 2×2×2 k-mesh, a smearing of 0.2 eV, a cutoff of 400 eV, and softer PAW datasets, some with fewer semicore shells. Those also gave the guest's force constants, by central differences with the host held still. Its final energies are single points at 500 eV, with the recommended or harder datasets, on a 6×6×6 mesh in the coarse mesh's density (Harris's energy), extrapolated from a smearing of 0.1 eV to none. For those each structure was given any symmetry that it had within 0.1 Å, and stretched to those datasets' lattice, which was relaxed at 800 eV. r²SCAN+rVV10, PBEsol and RPBE gave single points at those structures on the coarse mesh, stretched to each one's own lattice (for r²SCAN+rVV10 only to first order, by the pressure), and take r²SCAN's correction for the mesh and its force constants. Each relaxed its own gases and elements.", "search": "Each potential relaxed the guest from starts all over the crystal and within 2.8 Å of each vacancy, and shook the lowest forms. Forms with a neighbour of another element in the vacancy, and the guest at that neighbour's site, were also sought. r²SCAN screened the unlike low ones by single points, and relaxed the likeliest. A lower form can be missed, and the guest meets no other defect or guest. Twenty random cases were searched again, harder and from another seed but with the same potentials. They gave no lower interstitial, and one trap that was 0.04 eV lower. ", "definitions": "A solution energy is that of putting one guest atom in the crystal, in the lowest form found, and is positive where that costs energy. It's static unless it has the zero-point energies, of the guest and the gas alone. At a vacancy the guest may take the empty site or lie beside it, and the removed atom joins its own pure element (face-centred cubic Ni; diamond-cubic Si), so those energies are lower in a crystal that is poor in that element, and the sites are not for one equilibrium. A binding energy is that gained when an interstitial guest meets a vacancy that is already there. A solubility is the guests per host atom in equilibrium with 1 bar of each named gas, for an ideal gas and guests that don't meet. Above about −2 it only says how far the guest's activity must fall for the solution to be dilute, and any compound that the guest forms with the host would cap it. Values at a temperature count the guest's own harmonic vibrations and its equivalent places, but not the host's vibrations, expansion, melting or changes of phase, which can be worth a decade or two. A relaxation volume is the defect's swelling of the crystal at a fixed shape: the rise in the cell's pressure times its volume, over the bulk modulus for an even scaling of the perfect crystal. A free crystal's can differ much where the crystal is anisotropic or its atoms shift under pressure, and a small one even in sign. The strain energy is roughly what the even swelling would release, and hasn't been taken off.", "known_errors": "We found no sound measurement for this sort of guest and host, so these values are unchecked. In tests, a still finer mesh moved solution and binding energies by up to 0.07 eV (6%) in eight cases, harder datasets at 600 eV by up to 0.04 eV (1%) in six, and a self-consistent density moved five solution energies by up to 0.03 eV (1%). Seventeen metals' vacancies were within 3% of a second program's. The fine mesh's own correction can be 0.6 eV (20 to 60%), so the other methods, which borrow it, aren't wholly independent. The cell's size wasn't tested. Relaxation volumes come from the coarse mesh, and were up to 12% off for five interstitials, and probably about 20% for copper's vacancy, though one doubtful test gave 50%.", "host": {"name": "Ni₃Si", "structure": "Cu₃Au type", "space_group": "Pm-3m (221)", "r²SCAN lattice constants, Å": [3.466, 3.466, 3.466], "r²SCAN bulk modulus, under a uniform stretch with no relaxation, GPa": 239, "supercell": "108 sites, about 10 Å or more from their images", "formation energy, eV per atom": {"r²SCAN": -0.44, "r²SCAN+rVV10": -0.46, "PBEsol": -0.53, "RPBE": -0.43}, "r²SCAN mean Bader charges, e": {"Ni": -0.16, "Si": 0.47}}, "forms": {"as an interstitial": {"solution energy, eV": {"from N₂ gas": {"static": {"r²SCAN": 1.97, "r²SCAN+rVV10": 1.89, "PBEsol": 1.64, "RPBE": 2.23}, "with zero-point energies": {"r²SCAN": 2.03, "r²SCAN+rVV10": 1.95, "PBEsol": 1.7, "RPBE": 2.29}}, "from NH₃, leaving H₂": {"static": {"r²SCAN": 2.97, "r²SCAN+rVV10": 2.89, "PBEsol": 2.87, "RPBE": 3.05}, "with zero-point energies": {"r²SCAN": 2.58, "r²SCAN+rVV10": 2.5, "PBEsol": 2.5, "RPBE": 2.68}}}, "agreement": "r²SCAN, r²SCAN+rVV10, PBEsol and RPBE put the static solution energy from N₂ gas from 1.64 to 2.23 eV, a spread of 30% of r²SCAN's value.", "log₁₀ of the solubility in this form": {"under N₂": {"100 °C": {"r²SCAN": -32.3, "r²SCAN+rVV10": -31.2, "PBEsol": -27.9, "RPBE": -35.9}, "400 °C": {"r²SCAN": -20.3, "r²SCAN+rVV10": -19.7, "PBEsol": -17.9, "RPBE": -22.3}, "800 °C": {"r²SCAN": -14.7, "r²SCAN+rVV10": -14.3, "PBEsol": -13.2, "RPBE": -16.0}}, "under NH₃ and H₂": {"100 °C": {"r²SCAN": -35.6, "r²SCAN+rVV10": -34.6, "PBEsol": -34.5, "RPBE": -37.0}, "400 °C": {"r²SCAN": -19.6, "r²SCAN+rVV10": -19.0, "PBEsol": -19.0, "RPBE": -20.3}, "800 °C": {"r²SCAN": -12.0, "r²SCAN+rVV10": -11.6, "PBEsol": -11.6, "RPBE": -12.5}}}, "r²SCAN's lowest form": {"form": "The guest lies 1.73 Å from the nearest site, which is one of Ni.", "guest's nearest atoms' distances, Å": {"Ni": [1.8, 1.8, 1.8, 1.8, 1.8, 1.8]}, "guest's Bader charge, e": -1.02, "guest's Bader volume, Å³": 6.5, "quanta of the guest's vibrations, meV": [88, 88, 88], "relaxation volume, Å³": 10.8, "strain energy of the fixed cell, eV": 0.08, "atoms around the guest (x y z from it, Å)": "Ni 0.00 0.00 -1.80; Ni 0.00 -1.80 0.00; Ni -1.80 0.00 0.00; Ni 1.80 0.00 0.00; Ni 0.00 1.80 0.00; Ni 0.00 0.00 1.80; Si -1.81 -1.81 -1.81; Si 1.81 -1.81 -1.81; Si -1.81 1.81 -1.81; Si 1.81 1.81 -1.81; Si -1.81 -1.81 1.81; Si 1.81 -1.81 1.81; Si -1.81 1.81 1.81; Si 1.81 1.81 1.81"}}, "at the Ni vacancy": {"lone vacancy's formation energy, eV": {"r²SCAN+rVV10": 1.67, "PBEsol": 1.72, "RPBE": 1.45}, "solution energy, with the making of the vacancy, eV": {"from N₂ gas": {"static": {"r²SCAN": 2.68, "r²SCAN+rVV10": 2.66, "PBEsol": 2.51, "RPBE": 2.87}, "with zero-point energies": {"r²SCAN": 2.72, "r²SCAN+rVV10": 2.71, "PBEsol": 2.56, "RPBE": 2.92}}, "from NH₃, leaving H₂": {"static": {"r²SCAN": 3.67, "r²SCAN+rVV10": 3.66, "PBEsol": 3.74, "RPBE": 3.69}, "with zero-point energies": {"r²SCAN": 3.27, "r²SCAN+rVV10": 3.26, "PBEsol": 3.36, "RPBE": 3.31}}}, "binding energy, eV": {"static": {"r²SCAN": 0.88, "r²SCAN+rVV10": 0.9, "PBEsol": 0.85, "RPBE": 0.82}, "with zero-point energies": {"r²SCAN": 0.89, "r²SCAN+rVV10": 0.91, "PBEsol": 0.86, "RPBE": 0.83}}, "log₁₀ of the vacancies per host atom that would trap half of the guests": {"100 °C": {"r²SCAN": -13.0, "r²SCAN+rVV10": -13.2, "PBEsol": -12.5, "RPBE": -12.1}, "400 °C": {"r²SCAN": -7.6, "r²SCAN+rVV10": -7.8, "PBEsol": -7.4, "RPBE": -7.2}, "800 °C": {"r²SCAN": -5.2, "r²SCAN+rVV10": -5.3, "PBEsol": -5.0, "RPBE": -4.9}}, "in r²SCAN": {"form": "The guest lies 1.6 Å from the nearest site, which is one of Ni. Site with no atom of its own within 0.7 Å: Ni (1.6 Å from the guest).", "guest's nearest atoms' distances, Å": {"Ni": [1.78, 1.78, 1.78, 1.78, 1.84]}, "guest's Bader charge, e": -0.96, "guest's Bader volume, Å³": 7.9, "quanta of the guest's vibrations, meV": [57, 94, 94], "relaxation volume, Å³": 5.6, "strain energy of the fixed cell, eV": 0.02, "atoms around the guest (x y z from it, Å)": "Ni 0.00 -1.78 0.05; Ni -1.78 0.00 0.05; Ni 1.78 0.00 0.05; Ni 0.00 1.78 0.05; Ni 0.00 0.00 1.84; Si -1.80 -1.80 -1.67; Si 1.80 -1.80 -1.67; Si -1.80 1.80 -1.67; Si 1.80 1.80 -1.67; Si -1.79 -1.79 1.93; Si 1.79 -1.79 1.93; Si -1.79 1.79 1.93; Si 1.79 1.79 1.93"}}, "at the Si vacancy": {"lone vacancy's formation energy, eV": {"r²SCAN+rVV10": 3.87, "PBEsol": 4.1, "RPBE": 3.37}, "solution energy, with the making of the vacancy, eV": {"from N₂ gas": {"static": {"r²SCAN": 4.55, "r²SCAN+rVV10": 4.61, "PBEsol": 4.72, "RPBE": 4.56}, "with zero-point energies": {"r²SCAN": 4.58, "r²SCAN+rVV10": 4.64, "PBEsol": 4.75, "RPBE": 4.6}}, "from NH₃, leaving H₂": {"static": {"r²SCAN": 5.54, "r²SCAN+rVV10": 5.61, "PBEsol": 5.95, "RPBE": 5.38}, "with zero-point energies": {"r²SCAN": 5.13, "r²SCAN+rVV10": 5.2, "PBEsol": 5.54, "RPBE": 4.99}}}, "binding energy, eV": {"static": {"r²SCAN": 1.14, "r²SCAN+rVV10": 1.15, "PBEsol": 1.02, "RPBE": 1.04}, "with zero-point energies": {"r²SCAN": 1.16, "r²SCAN+rVV10": 1.18, "PBEsol": 1.05, "RPBE": 1.07}}, "log₁₀ of the vacancies per host atom that would trap half of the guests": {"100 °C": {"r²SCAN": -17.1, "r²SCAN+rVV10": -17.4, "PBEsol": -15.6, "RPBE": -15.9}, "400 °C": {"r²SCAN": -10.2, "r²SCAN+rVV10": -10.3, "PBEsol": -9.4, "RPBE": -9.5}, "800 °C": {"r²SCAN": -7.0, "r²SCAN+rVV10": -7.1, "PBEsol": -6.5, "RPBE": -6.6}}, "in r²SCAN": {"form": "The guest lies 1.54 Å from the nearest site, which is one of Si. Site with no atom of its own within 0.7 Å: Si (1.9 Å from the guest).", "guest's nearest atoms' distances, Å": {"Si": [1.81], "Ni": [1.83, 1.83, 1.83, 1.83]}, "guest's Bader charge, e": -1.42, "guest's Bader volume, Å³": 9.2, "quanta of the guest's vibrations, meV": [55, 80, 80], "relaxation volume, Å³": 4.9, "strain energy of the fixed cell, eV": 0.02, "atoms around the guest (x y z from it, Å)": "Si 0.00 1.81 0.00; Ni 1.81 -0.25 0.00; Ni -1.81 -0.25 0.00; Ni 0.00 -0.25 1.81; Ni 0.00 -0.25 -1.81; Ni 1.75 1.54 1.75; Ni -1.75 1.54 1.75; Ni 1.75 1.54 -1.75; Ni -1.75 1.54 -1.75; Ni 1.78 -1.94 1.78; Ni -1.78 -1.94 1.78; Ni 1.78 -1.94 -1.78; Ni -1.78 -1.94 -1.78"}}}, "run_times": ["a perfect crystal, relaxed in r²SCAN in VASP, 4 runs (1 to 4 atoms): 64 to 166 s each on 32 vCPUs (AMD EPYC, Intel Xeon).", "a perfect crystal, relaxed in PBEsol in VASP, 3 runs (1 to 4 atoms): 35 to 103 s each on 32 vCPUs (AMD EPYC, Intel Xeon).", "a perfect crystal, relaxed in RPBE in VASP, 3 runs (1 to 4 atoms): 33 to 78 s each on 32 vCPUs (AMD EPYC, Intel Xeon).", "a perfect crystal, relaxed in r²SCAN+rVV10 in VASP, 3 runs (1 to 4 atoms): 77 to 178 s each on 32 vCPUs (AMD EPYC, Intel Xeon).", "a reference gas, relaxed in r²SCAN in VASP, with its vibrations, 3 runs (2 to 4 atoms): 197 to 542 s each on 16 vCPUs (AMD EPYC).", "a reference gas, relaxed in PBEsol in VASP, with its vibrations, 3 runs (2 to 4 atoms): 131 to 211 s each on 16 vCPUs (AMD EPYC).", "a reference gas, relaxed in RPBE in VASP, with its vibrations, 3 runs (2 to 4 atoms): 90 to 210 s each on 16 vCPUs (AMD EPYC).", "a reference gas, relaxed in r²SCAN+rVV10 in VASP, with its vibrations, 3 runs (2 to 4 atoms): 550 to 1,448 s each on 16 vCPUs (AMD EPYC).", "single points in r²SCAN and r²SCAN+rVV10 in VASP, with Bader charges by critic2, and r²SCAN's levels on the fine mesh, 7 runs (107 to 109 atoms): 1,628 to 5,000 s each on 32 vCPUs (AMD EPYC, Intel Xeon).", "a PBEsol single point in VASP, on the coarse mesh, 7 runs (107 to 109 atoms): 536 to 943 s each on 16 vCPUs (AMD EPYC, Intel Xeon).", "a RPBE single point in VASP, on the coarse mesh, 7 runs (107 to 109 atoms): 456 to 849 s each on 16 vCPUs (AMD EPYC, Intel Xeon).", "a search for forms and paths with the learned potential PET-MAD-S 1.6, which only proposes structures (109 atoms): 1,090 s on 8 vCPUs (AMD EPYC).", "a search for forms and paths with the learned potential PET-OMat-S 1.0, which only proposes structures (109 atoms): 819 s on 8 vCPUs (Intel Xeon).", "the choice of the next runs, with any further paths from the learned potential PET-MAD-S 1.6, 5 runs: 2 to 3 s each on 4 vCPUs (AMD EPYC, Intel Xeon).", "a r²SCAN single point in VASP, to screen a proposed structure, 30 runs (107 to 109 atoms): 629 to 2,043 s each on 16 vCPUs (AMD EPYC, Intel Xeon).", "a r²SCAN relaxation in VASP, with the guest's force constants, 5 runs (108 to 109 atoms): 1,473 to 2,137 s each on 32 vCPUs (AMD EPYC, Intel Xeon).", "a r²SCAN search for a saddle in VASP, with the guest's force constants and a descent to its ends, 2 runs (109 atoms): 2,013 to 5,558 s each on 32 vCPUs (AMD EPYC).", "a r²SCAN search for a saddle in VASP, from an elastic band, with the guest's force constants and a descent to its ends (109 atoms): 7,367 s on 32 vCPUs (AMD EPYC).", "PBEsol single points in VASP, with and without spin, 4 runs (108 to 109 atoms): 1,383 to 2,113 s each on 16 vCPUs (AMD EPYC, Intel Xeon).", "a search for single sites' forms with the learned potential PET-MAD-S 1.6, which only proposes structures, 2 runs (107 atoms): 235 to 257 s each on 4 vCPUs (Intel Xeon).", "a search for single sites' forms with the learned potential PET-OMat-S 1.0, which only proposes structures, 2 runs (107 atoms): 133 to 168 s each on 4 vCPUs (AMD EPYC, Intel Xeon).", "a r²SCAN relaxation in VASP, 2 runs (107 atoms): 927 to 1,092 s each on 32 vCPUs (AMD EPYC).", "a search for the guest's forms at a vacancy with the learned potential PET-MAD-S 1.6, which only proposes structures, 4 runs (108 atoms): 155 to 351 s each on 8 vCPUs (AMD EPYC, Intel Xeon).", "a search for the guest's forms at a vacancy with the learned potential PET-OMat-S 1.0, which only proposes structures, 2 runs (108 atoms): 111 to 190 s each on 8 vCPUs (AMD EPYC, Intel Xeon)."]}